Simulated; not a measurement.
{"formula": "Li2Au", "space_group": "Pnma", "property": "Bader charges", "method": {"name": "r²SCAN, with Bader's analysis of the density", "program": "our DFT code", "known_error": "In our tests on over 100 crystals, our DFT code's and VASP's mean charges of an element differed by 0.01 e in the median, and by about 0.3 e at most, in perchlorates, where our DFT code's match a calculation with all the electrons."}, "notes": ["A Bader charge is not an oxidation state: in a salt it's usually smaller, and in an alloy it also counts how the atoms share the space.", "Our own script averages the atoms' charges, and gives any maximum of the density on a bond between two like atoms of a non-metal or metalloid to those atoms.", "Electrons between the atoms, as in an electride, count as an atom's unless the density has a maximum there.", "The values leave out spin–orbit coupling."], "structure": {"cell": {"a": 4.927, "b": 4.426, "c": 8.499}, "sites": [["Li", "4c", 0.1338, 0.25, 0.1644], ["Li", "4c", 0.178, 0.25, 0.5168], ["Au", "4c", 0.1918, 0.25, 0.8388]], "relaxed_in": "r²SCAN", "starting_structure": "a guess, made by putting other elements into another crystal's structure, and relaxing or resizing it with learned potentials"}, "values": {"mean_charges_e": {"Li": 0.86, "Au": -1.71}, "mean_basin_volumes_Å3": {"Li": 3.6, "Au": 39.1}}, "ground_state": {"method": "r²SCAN", "program": "our DFT code", "energy_above_hull_meV_per_atom": 0, "magnetic_order": "none"}, "run_times": {"this_property": ["Our DFT code, r²SCAN single point with Bader charges (12 atoms, 448 k-points): 30 s on 4 vCPUs (Intel Xeon)."]}}